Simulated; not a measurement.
{"formula": "Sr2ScAlO5", "space_group": "Ima2", "property": "phonon spectrum", "method": {"name": "harmonic phonons by finite displacements in r²SCAN", "program": "The DFT code for the forces and phonopy 4.13 for the interpolation, with our own scripts for the force constants and sums", "known_error": "In our tests of r²SCAN on insulators without moments, the highest optical frequency at Γ, without any longitudinal shift, was typically 1.3% from the measured one (91 crystals) and the entropy at 298 K 1.2% (62), with nine in ten within about 6 and 4%, but one soft polar mode was 30% too low."}, "notes": ["The force constants are from frozen waves at 5 distinct wavevectors, on a superlattice that is at least 11 Å across.", "The LO–TO splitting is from Born charges and ε∞ found by perturbation theory with r²SCAN.", "The optical frequencies at Γ are without the shift of the longitudinal modes.", "The sums over the modes are given whether or not the crystal survives to each temperature, and leave out anharmonicity and thermal expansion.", "An instability between the calculated wavevectors could be missed, as could a weak one to a uniform strain.", "The Debye temperature is that of a Debye spectrum with the same mean frequency, and can lie far from the usual one, which rests on the sound waves.", "The dispersion's lines are in the reciprocal axes of the conventional cell, and run from Γ up to the wave that doubles the primitive cell. A point with * is interpolated, which is least sure for the lowest branches, and can make a real mode imaginary. At ζ = 0 the longitudinal modes have their shift for that direction.", "Wavevectors q are in the reciprocal axes of the conventional cell. After ≡ comes the shortest equivalent one.", "The remaining notes are on the crystal's structure and ground state.", "The gap in r²SCAN is typically 20 to 30% too narrow, by our tests."], "values": {"has_imaginary_modes": false, "highest_frequency_cm-1": 876, "optical_frequencies_at_gamma_cm-1": [73, 87, 95, 106, 114, 122, 129, 135, 146, 146, 171, 174, 187, 191, 198, 199, 208, 216, 220, 231, 235, 252, 265, 274, 280, 302, 311, 320, 349, 350, 355, 357, 372, 401, 413, 428, 436, 453, 488, 488, 519, 532, 546, 549, 705, 707, 754, 770, 798, 811, 811], "highest_longitudinal_frequency_at_gamma_cm-1": 874, "frequencies_at_zone_boundary_cm-1": {"q = (0, 0, 1) ≡ (1, 0, 0)": [51, 66, 76, 79, 95, 98, 98, 107, 123, 131, 145, 150, 152, 165, 168, 174, 185, 191, 200, 205, 212, 223, 224, 235, 248, 272, 295, 308, 312, 315, 318, 321, 344, 372, 380, 392, 414, 420, 435, 460, 462, 478, 505, 519, 532, 548, 550, 683, 754, 758, 768, 782, 811, 876], "q = (1/2, 0, 1/2)": [69, 69, 98, 98, 111, 111, 120, 120, 132, 132, 144, 144, 150, 150, 193, 193, 207, 207, 218, 218, 250, 250, 259, 259, 276, 276, 296, 296, 308, 308, 327, 327, 346, 346, 368, 368, 405, 405, 439, 439, 452, 452, 526, 526, 539, 539, 666, 666, 735, 735, 808, 808, 819, 819], "q = (0, 1/2, 1/2)": [70, 72, 98, 101, 106, 112, 118, 120, 125, 133, 137, 146, 158, 167, 172, 183, 194, 211, 230, 234, 251, 258, 262, 262, 280, 291, 294, 294, 301, 311, 315, 319, 322, 338, 344, 371, 383, 387, 421, 454, 470, 498, 519, 523, 541, 548, 661, 663, 730, 753, 786, 808, 809, 813], "q = (1/2, 1/2, 0)": [76, 78, 80, 92, 95, 97, 100, 102, 126, 130, 135, 148, 153, 164, 176, 183, 184, 196, 202, 211, 212, 228, 234, 250, 261, 274, 288, 298, 304, 308, 340, 343, 352, 365, 370, 379, 386, 414, 417, 446, 473, 481, 501, 526, 526, 552, 667, 686, 738, 754, 773, 801, 820, 830]}, "dispersion_cm-1": {"(ζ, 0, 0)": {"ζ = 0": [0, 0, 0, 73, 87, 95, 106, 114, 122, 129, 136, 146, 146, 171, 187, 187, 191, 198, 199, 208, 216, 221, 235, 252, 252, 265, 280, 302, 304, 311, 320, 349, 350, 357, 372, 401, 412, 428, 436, 453, 469, 488, 490, 519, 532, 546, 549, 705, 707, 754, 770, 811, 811, 874], "ζ = 1/2*": [36, 42, 66, 75, 91, 95, 103, 110, 118, 119, 142, 146, 159, 166, 179, 185, 191, 192, 201, 206, 212, 224, 228, 239, 250, 268, 293, 306, 306, 310, 312, 341, 349, 365, 376, 395, 418, 420, 436, 457, 463, 483, 499, 519, 532, 547, 550, 688, 734, 754, 769, 800, 811, 875], "ζ = 1": [51, 66, 76, 79, 95, 98, 98, 107, 123, 131, 145, 150, 152, 165, 168, 174, 185, 191, 200, 205, 212, 223, 224, 235, 248, 272, 295, 308, 312, 315, 318, 321, 344, 372, 380, 392, 414, 420, 435, 460, 462, 478, 505, 519, 532, 548, 550, 683, 754, 758, 768, 782, 811, 876]}, "(0, ζ, 0)": {"ζ = 0": [0, 0, 0, 73, 87, 95, 107, 114, 122, 129, 135, 146, 146, 171, 174, 187, 198, 198, 208, 213, 216, 220, 231, 245, 252, 265, 274, 280, 302, 320, 348, 349, 350, 355, 372, 401, 402, 413, 428, 453, 458, 488, 488, 519, 532, 549, 634, 705, 752, 754, 770, 798, 811, 837], "ζ = 1/2*": [72, 78, 81, 94, 95, 98, 99, 102, 119, 134, 142, 144, 152, 163, 182, 184, 185, 186, 197, 210, 222, 230, 232, 245, 270, 277, 291, 294, 301, 302, 343, 347, 350, 360, 373, 382, 383, 411, 428, 440, 469, 485, 500, 526, 526, 552, 672, 676, 752, 754, 774, 785, 827, 828], "ζ = 1": [51, 66, 76, 79, 95, 98, 98, 107, 123, 131, 145, 150, 152, 165, 168, 174, 185, 191, 200, 205, 212, 223, 224, 235, 248, 272, 295, 308, 312, 315, 318, 321, 344, 372, 380, 392, 414, 420, 435, 460, 462, 478, 505, 519, 532, 548, 550, 683, 754, 758, 768, 782, 811, 876]}, "(0, 0, ζ)": {"ζ = 0": [0, 0, 0, 73, 89, 95, 106, 122, 129, 135, 146, 146, 156, 173, 174, 187, 191, 199, 200, 208, 220, 231, 233, 235, 252, 265, 274, 280, 311, 320, 333, 350, 355, 357, 363, 372, 413, 428, 436, 444, 453, 488, 488, 532, 546, 549, 620, 705, 707, 768, 798, 811, 811, 812], "ζ = 1/2*": [67, 70, 96, 99, 109, 113, 117, 126, 127, 133, 139, 148, 152, 154, 178, 195, 203, 215, 220, 230, 251, 251, 253, 263, 265, 282, 288, 301, 306, 310, 323, 336, 338, 350, 359, 378, 395, 418, 429, 447, 447, 453, 523, 530, 539, 539, 663, 669, 722, 759, 788, 814, 815, 827], "ζ = 1": [51, 66, 76, 79, 95, 98, 98, 107, 123, 131, 145, 150, 152, 165, 168, 174, 185, 191, 200, 205, 212, 223, 224, 235, 248, 272, 295, 308, 312, 315, 318, 321, 344, 372, 380, 392, 414, 420, 435, 460, 462, 478, 505, 519, 532, 548, 550, 683, 754, 758, 768, 782, 811, 876]}}, "density_of_states": {"bin_width_cm-1": 50, "percent_of_modes": [0, 9, 13, 10, 10, 10, 9, 7, 5, 5, 5, 1, 1, 3, 3, 4, 5, 0]}, "mean_frequency_cm-1": 340, "mean_frequency_by_element_cm-1": {"Sr": 134, "Sc": 302, "Al": 481, "O": 403}, "debye_temperature_of_the_mean_frequency_K": 653, "widest_gap_cm-1": 0, "zero_point_energy_meV_per_atom": 63.3, "vibrational_free_energy_meV_per_atom": {"50 K": 63, "100 K": 61, "200 K": 51, "298 K": 33, "600 K": -59, "1000 K": -237}, "vibrational_entropy_J_per_K_mol_atoms": {"50 K": 1.4, "100 K": 5.5, "200 K": 14.1, "298 K": 21.2, "600 K": 36.3, "1000 K": 48.5}, "isochoric_heat_capacity_J_per_K_mol_atoms": {"50 K": 3.4, "100 K": 8.9, "200 K": 15.9, "298 K": 19.5, "600 K": 23.2, "1000 K": 24.3}, "isochoric_specific_heat_at_298_K_J_per_g_K": 0.536, "mean_on_site_force_constant_N_per_m": {"Sr": 115, "Sc": 283, "Al": 446, "O": 194}, "rms_displacement_along_one_axis_at_298_K_Å": {"Sr": 0.086, "Sc": 0.069, "Al": 0.065, "O": 0.091}, "rms_displacement_along_one_axis_at_0_K_Å": {"Sr": 0.041, "Sc": 0.04, "Al": 0.042, "O": 0.06}, "rms_displacement_by_axis_at_298_K_Å": {"Sr": {"a": 0.077, "b": 0.081, "c": 0.098}, "Sc": {"a": 0.086, "b": 0.058, "c": 0.059}, "Al": {"a": 0.061, "b": 0.066, "c": 0.067}, "O": {"a": 0.088, "b": 0.086, "c": 0.098}}}, "structure": {"cell": {"a": 14.793, "b": 5.899, "c": 5.667}, "sites": [["Sr", "8c", 0.1147, 0.0177, 0], ["Sc", "4a", 0, 0, 0.4964], ["Al", "4b", 0.25, 0.5741, 0.0169], ["O", "4b", 0.25, 0.6981, 0.3066], ["O", "8c", 0.0132, 0.7478, 0.248], ["O", "8c", 0.1475, 0.0692, 0.4848]], "relaxed_in": "r²SCAN", "starting_structure": "a guess, made by putting other elements into another crystal's structure, and relaxing or resizing it with learned potentials"}, "ground_state": {"method": "r²SCAN", "program": "dft", "energy_above_hull_meV_per_atom": 0, "magnetic_order": "none"}, "notes_on_the_results": {"notes": ["The zone's boundary is listed only where a wave doubles the cell. The softest mode there has 79% of its kinetic energy on Sr and 12% on Sc, and moves the atoms mostly along c. Sr moves furthest.", "The spectrum has no gap wider than 6 cm⁻¹."]}, "run_times": {"this_property": ["r²SCAN single point, 31 runs (18 atoms, 4×4×4 k-mesh): 23 to 33 s each on 4 vCPUs (AMD EPYC), summing to 15 min.", "r²SCAN single point, 100 runs (36 atoms, 32 k-points): 14 to 38 s each on 16 vCPUs, summing to 33 min.", "r²SCAN DFPT permittivity and Born charges with their ground state (18 atoms, 32 k-points, further k-points of its own for the field's response): 20 s on 16 vCPUs (AMD EPYC).", "phonopy, phonon spectrum and thermal properties from given force constants (18 atoms): 27 s on 4 vCPUs (Intel Xeon).", "phonopy, phonon density of states from given force constants (18 atoms): 12 s on 4 vCPUs (Intel Xeon).", "phonopy, phonon dispersion from given force constants (18 atoms): 2 s on 4 vCPUs (Intel Xeon).", "Together these used 9.9 vCPU-hours."]}}